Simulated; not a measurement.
{"formula": "Sn4AsTe7", "space_group": "P-3m1", "property": "plasma frequency and Fermi velocity", "method": {"name": "r²SCAN+rVV10", "program": "The DFT code and BoltzTraP2 26.3.1", "known_error": "In our tests on 28 metals, its plasma frequencies missed the measured ones by 13% in the median and were mostly too high, most of all in the magnets Fe and FeSn, at 1.7 and 2.6 times the measured."}, "notes": ["BoltzTraP2 interpolated the bands from 1106 irreducible k-points. The sums over the Fermi surface are at 300 K, without spin–orbit coupling. The plasma frequency is Drude's, unscreened. All electrons are taken to have one mean free path λ, which isn't calculated. Correlations that make electrons heavier are left out."], "structure": {"cell": {"a": 4.219, "c": 24.16}, "sites": [["Sn", "2d", "1/3", "2/3", 0.1571], ["Sn", "2d", "1/3", "2/3", 0.4187], ["As", "1a", 0, 0, 0], ["Te", "1b", 0, 0, 0.5], ["Te", "2c", 0, 0, 0.2253], ["Te", "2d", "1/3", "2/3", 0.6502], ["Te", "2d", "1/3", "2/3", 0.9322]], "relaxed_in": "r²SCAN+rVV10", "starting_structure": "a guess, made by putting other elements into another crystal's structure, and relaxing or resizing it with learned potentials"}, "values": {"plasma_frequency_eV": 2.65, "rms_fermi_velocity_1e5_m_per_s": 4.74, "resistivity_times_mean_free_path_1e-16_ohm_m2": 35.8, "lowest_plasma_frequency_eV": 2.0, "highest_plasma_frequency_eV": 2.92, "resistivity_times_mean_free_path_along_best_axis_1e-16_ohm_m2": 30.9, "resistivity_times_mean_free_path_along_worst_axis_1e-16_ohm_m2": 52.3}, "ground_state": {"method": "r²SCAN+rVV10", "program": "dft", "energy_above_hull_meV_per_atom": 8, "magnetic_order": "none"}, "notes_on_the_results": {"notes": ["The plasma frequency is 2.92 eV in the ab plane and 2.00 along c, with a root mean square of 2.65. On their own k-mesh, these sums have 0.37 states per eV and atom at the Fermi level.", "The resistivity times λ is 30.9 × 10⁻¹⁶ Ω m² in the ab plane and 52.3 along c, with a harmonic mean of 35.8."]}, "run_times": {"this_property": ["r²SCAN+rVV10 single point with band energies, 9 runs (12 atoms, 200 k-points): from 12 s (bands at 32 k-points) to 64 s (bands at 1,106 k-points) on 16 vCPUs (AMD EPYC), summing to 4.7 min.", "BoltzTraP2, band interpolation and Boltzmann transport, 5 runs (12 atoms, 4 bands): from 2 s (32 irreducible k-points) to 10 s (1,106 irreducible k-points) on 4 vCPUs (AMD EPYC), summing to 22 s.", "Together these used 76 vCPU-minutes."]}}